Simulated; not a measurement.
{"formula": "V12FeCo3", "space_group": "Pmmm", "property": "magnetic ground state among collinear orders", "method": {"name": "r²SCAN", "program": "dft", "known_error": "On metals of V to Ni other than oxides and halides in our tests, it told rightly whether a magnet has a net moment or is an antiferromagnet in 82 of 96, made strong magnets' net moments 14% too large on average, and gave moments to 13 of 22 that have no magnetic order. Its competing phases and elements may have used any of our builds. Put on one zero, their energies agreed within 0.13 meV per atom in nine of ten, but about one magnetic run in fifty ended in another state."}, "notes": ["The moments are spins alone, and a site's is that within a sphere whose radius is about 0.4 of its atom's shortest bond.", "A label such as V5 counts that element's sites, in the structure's order.", "Plain r²SCAN's moments in the antiferromagnetic metals that we tested were about right where the measured ones are large, but 1 to 2 μB too high where those are about 2 μB or less. Plain r²SCAN also gives moments, small or large, to many metals that have no magnetic order."], "caution": "Some of these results are doubtful; see the notes after them.", "values": {"magnetic_order": "antiferromagnetic", "kind_of_order_is_decided_in_this_method": true, "net_moment_μB_per_formula_unit": 0.0, "site_moments_μB": {"V5": [0.09, -0.09], "Fe": [1.41, -1.41], "Co1": [0.12, -0.12]}, "list_of_orders": [{"order": "the ground state's order (spins opposed in all of the Fe–Fe pairs at 4.62 Å)", "energy_meV_per_magnetic_atom": -24}, {"order": "spins opposed in half of the Fe–Fe pairs at 4.62 Å", "energy_meV_per_magnetic_atom": -12.9}, {"order": "parallel spins on Fe (1.0 μB on Fe)", "energy_meV_per_magnetic_atom": 0}, {"order": "no moments", "energy_meV_per_magnetic_atom": 6.4}]}, "structure": {"cell": {"a": 4.618, "b": 4.619, "c": 9.235}, "sites": [["V", "2i", 0.2506, 0, 0], ["V", "2j", 0.2501, 0, 0.5], ["V", "2r", 0, 0.5, 0.1254], ["V", "2r", 0, 0.5, 0.3756], ["V", "4v", 0.5, 0.2504, 0.2494], ["Fe", "1f", 0.5, 0.5, 0], ["Co", "1h", 0.5, 0.5, 0.5], ["Co", "2q", 0, 0, 0.2509]], "relaxed_in": "r²SCAN", "starting_structure": "a guess, made by putting other elements into another crystal's structure, and relaxing or resizing it with learned potentials"}, "ground_state": {"method": "r²SCAN", "program": "dft", "energy_above_hull_meV_per_atom": 0}, "notes_on_the_results": {"notes": ["By their coarse meshes of k-points, the list's energies can be several meV off.", "Spins are opposed in all of the Fe–Fe pairs at 4.62 Å and in none at 6.53 Å. The spins form alternating (110) layers, 3.3 Å apart.", "This is the lowest state found from 22 collinear starts. The list's distances and energies, per Fe, are from rougher runs with fewer k-points, on the structure relaxed from parallel spins. With the full k-points, and relaxed only where that promised a gain, this state lies 22 meV per Fe below the state whose large Fe spins are parallel. Relaxing this order promised next to no gain, so its structure is the one to which the parallel start relaxed."]}}